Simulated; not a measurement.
{"material": "I4₁md NbAs(001) on P4/nmm NaMgAs(001)", "family": "metals on semiconductors and insulators", "design": {"substrate": "NaMgAs", "film": "NbAs", "fit": 1}, "method": "One abrupt interface between two stoichiometric slabs in vacuum, at 0 K, with the film strained to the substrate. The bulk runs that line the slabs up are on that build too, but HSE06's edges are from an earlier one, and keep the places that they have there against the middle of r²SCAN+rVV10's gap. Indices are on the axes of each space group's standard setting. Each crystal was relaxed beforehand in r²SCAN+rVV10 in VASP. The learned potential PET-MAD ranked its faces and endings, and with D3 chose the arrangement, and but for magnetic metals and some other magnets set the film's thinning and inner displacements and each slab's far face, which DFT holds as they are. On earlier builds of our DFT code (PAW, 480 eV, dipole correction), r²SCAN+rVV10 first relaxed up to 6 Å on each side of the interface, and the same atoms of each slab alone, for up to three pairs of endings. The reported pair is the one that then had the highest work of separation less the cost of its two cuts, which is the potential's less what the bare slabs gain in DFT. The (001) of NbAs is cut with its metal outermost. Wherever its bare slab's outer plane isn't yet wholly of As, the method starts that slab again with its outer bilayer slid and turned over, so that each Nb lies over an atom of As in the next bilayer, and each As over one of Nb. The film is then joined to the substrate again. PET-MAD, with D3, tries 48 placings of the two relaxed slabs as rigid bodies, and r²SCAN+rVV10 relaxes the best. That cell ends 1.38 J/m² below the first, so it's reported, and its positions from the learned potential are that placing's. In the reported joined cell, NbAs's outer plane is wholly of As. The other bare slab is the search's own, and may not be its lowest. Band edges are those of the unstrained bulk crystals in HSE06, plus any spin–orbit shift, lined up by the atoms' potentials in each slab's middle, and followed to the interface along any field there. The spin–orbit shifts of NaMgAs are from r²SCAN in VASP.", "check_against_measurements": {"summary": "The barriers were compared with published measurements on 249 pairs, whatever face was measured and with a pair's two barriers related by its measured gap, and were 0.45 eV off for electrons and 0.53 for holes (root mean square), with the largest misses on wide gaps. Their differences between two substrates under one metal beat predicting none, though for electrons only narrowly without the gaps of over 5 eV, but those between two metals on one substrate didn't: they were 0.44 eV off against 0.38, though 70% of those measured at 0.2 eV or more had the right sign. The works were compared with those of 62 pairs, mostly from liquid drops on ceramics or glass and then raised by 28% (the median by which the solid metals' calculated surface energies exceed their liquids' measured surface tensions), and were 0.76 J/m² too high on average, most of all on nitrides, SiC and diamond, and their differences were worse than predicting none (1.04 against 0.54 J/m²). The dipole is unchecked. Where two metals' barriers were calculated to differ by 0.65 eV or more, the measured difference was typically a third of that, so a ranking of metals is the calculation's, and may not hold in real contacts. The 25 electron barriers that were calculated at 0.6 eV or less, with 1.5 eV or more for holes, were 0.5 eV too low on average. About a fifth of the library was added after this comparison: most of its magnets, ordered alloys and semimetals, every crystal of over 24 atoms, and those with Pr, Nd or a noble gas. Eleven electron barriers with those metals, seven of them Cr's, were then 0.77 eV off, or 0.43 without Cr on BN, which was 2.2 eV too low. Three more were stopped unfinished.", "properties": {"electron barrier": {"bar": "missed, with an error in a change of substrate of 0.63 eV, against a bar of 0.40 and 1.31 for predicting no change", "least_change_taken_as_resolved": "0.65 eV"}, "hole barrier": {"bar": "missed, with an error in a change of substrate of 0.80 eV, against a bar of 0.40 and 1.71 for predicting no change", "least_change_taken_as_resolved": "0.8 eV"}}, "failed": {"a barrier's change between two metals on one substrate": "an error of 0.44 eV, against a bar of 0.40 and 0.38 for predicting no change", "work of separation": "an error in a change of 1.04 J/m², against a bar of 0.45 and 0.54 for predicting no change"}}, "known_limit": "Against measurements of liquid metals on crystals with a gap, this method's works of separation did worse than predicting no change. They are those of ideal, clean faces, and can be many times the measured ones, above all on diamond, SiC and nitrides.", "warnings": ["Nothing tests how far the two crystals would react in time, or whether this interface could be grown. Other faces, endings or oxygen contents can give very different values."], "caution": "Some of these results are doubtful; see the notes after them.", "substrate": {"formula": "NaMgAs", "space_group": "P4/nmm", "lattice_lengths_A": [4.365, 4.365, 7.084], "face": "(001)", "cells_in_the_ending": 1, "outer_planes_before_relaxing": "Na, As at 1.0 Å, Mg₂ at 2.6 Å", "on_the_relaxed_bare_face": "each element's outermost atom lies at a depth of 0.0 Å for Na, 0.9 Å for As and 2.5 Å for Mg", "hse06_gap_eV": 1.76, "r2scan_rvv10_gap_without_spin_orbit_coupling_eV": 1.73, "spin_orbit_coupling_included": true, "bare_ionisation_energy_eV": 3.19, "bare_electron_affinity_eV": 1.43}, "film": {"formula": "NbAs", "space_group": "I4_1md", "lattice_lengths_A": [3.454, 3.454, 11.718], "face": "(001)", "cells_in_the_ending": 1, "outer_planes_before_relaxing": "Nb, As at 1.0 Å, Nb at 2.9 Å", "on_the_relaxed_bare_face": "each element's outermost atom lies at a depth of 0.0 Å for As and 1.0 Å for Nb", "note": "The lattice lengths are the unstrained crystal's, and the bare levels the strained film's.", "bare_work_function_eV": 4.46}, "fit": "8 cells of NbAs(001) on 5 of NaMgAs(001), with [110] along [120], in 95.3 Å² and 154 atoms; the film is strained by −0.1% and −0.1% in the plane and +0.2% along its normal", "values": {"electron_barrier_eV": 1.59, "hole_barrier_eV": 0.16, "work_of_separation_J_per_m2": 0.44, "shortest_distance_across_A": 2.88, "interface_dipole_eV": 1.44}, "standard_errors": {"electron_barrier_eV": 0.2, "hole_barrier_eV": 0.2, "interface_dipole_eV": 0.2}, "definitions": {"electron_barrier_eV": "The substrate's conduction edge less the Fermi level.", "hole_barrier_eV": "The Fermi level less the substrate's valence edge.", "work_of_separation_J_per_m2": "The energy to part the interface into two relaxed slabs, with the film still strained.", "shortest_distance_across_A": "The shortest distance between an atom of the substrate and one of the film.", "interface_dipole_eV": "How far joining raises the film's levels against the substrate's, from where a common vacuum level puts them.", "standard_errors": "Rough allowances for a field in a slab, charge in r²SCAN's bands or a semimetal's gap on the k-mesh. They aren't statistical, and leave out the method's own error."}, "search": ["the learned potential PET-MAD, with D3's dispersion, relaxed 32 placings, and has a work of separation of 1.29 J/m² for the first joined cell, against its own bare slabs", "NaMgAs ends, before relaxing and in one cell of its face, in Na, As at 1.0 Å, Mg₂ at 2.6 Å", "NbAs ends, before relaxing and in one cell of its face, in Nb, As at 1.0 Å, Nb at 2.9 Å"], "other_endings": [], "bonding": "shortest distance across 2.88 Å (As–Na, the film's atom first); contacts within 1.17 times their covalent radii and 0.7 Å of both atoms' shortest: As–Na 6.3 per nm² at 2.88–3.28 Å, Nb–Na 1.0 per nm² at 3.55 Å", "structure": {"cell_A": [[4.365, 8.731, 0.0], [-8.731, 4.365, 0.0], [0.0, 0.0, 44.8]], "symbols": "Na As Mg Mg As Na Na As Mg Mg As Na Na As Mg Mg As Na Na As Mg Mg As Na Na As Mg Mg As Na Na As Mg Mg As Na Na As Mg Mg As Na Na As Mg Mg As Na Na As Mg Mg As Na Na As Mg Mg As Na Na As Mg Mg As Na Na As Mg Mg As Na Na As Mg Mg As Na Na As Mg Mg As Na Na As Mg Mg As Na As Nb As Nb As Nb As Nb As Nb As Nb As Nb As Nb As Nb As Nb As Nb As Nb As Nb As Nb As Nb As Nb As Nb As Nb As Nb As Nb As Nb As Nb As Nb As Nb As Nb As Nb As Nb As Nb As Nb As Nb As Nb As Nb", "substrate_atoms": 90, "positions_from_the_learned_potential_A": [[-4.37, 6.55, 6.77], [-2.19, 4.37, 7.69], [-4.38, 4.36, 9.25], [-2.19, 6.55, 9.25], [-4.37, 6.55, 10.78], [-2.18, 4.37, 11.79], [-4.37, 6.55, 13.7], [-2.18, 4.37, 14.75], [-4.37, 4.37, 16.29], [-2.18, 6.55, 16.29], [-4.37, 6.55, 17.83], [-2.18, 4.37, 18.88], [-4.37, 6.55, 20.78], [-2.18, 4.37, 21.8], [-4.37, 4.36, 23.33], [-2.18, 6.55, 23.33], [-4.37, 6.55, 24.89], [-2.18, 4.35, 25.81], [-4.37, 10.92, 6.77], [-2.19, 8.73, 7.69], [-4.38, 8.73, 9.25], [-2.19, 10.91, 9.25], [-4.37, 10.92, 10.78], [-2.18, 8.73, 11.79], [-4.37, 10.91, 13.7], [-2.18, 8.73, 14.75], [-4.37, 8.73, 16.29], [-2.18, 10.91, 16.29], [-4.37, 10.91, 17.83], [-2.18, 8.73, 18.88], [-4.37, 10.91, 20.78], [-2.18, 8.73, 21.8], [-4.37, 8.73, 23.33], [-2.18, 10.91, 23.33], [-4.37, 10.91, 24.89], [-2.17, 8.72, 25.8], [-0.01, 2.19, 6.77], [-6.56, 4.37, 7.69], [4.35, 8.73, 9.25], [-6.56, 6.55, 9.25], [-0.01, 2.18, 10.78], [-6.55, 4.37, 11.79], [0.0, 2.18, 13.7], [-6.55, 4.37, 14.75], [0.0, 0.0, 16.29], [-6.55, 6.55, 16.29], [0.0, 2.18, 17.83], [-6.55, 4.37, 18.88], [0.0, 2.18, 20.78], [-6.55, 4.36, 21.8], [4.36, 8.73, 23.33], [-6.55, 6.55, 23.33], [-0.0, 2.18, 24.89], [-6.55, 4.35, 25.8], [-0.01, 6.55, 6.77], [2.17, 4.37, 7.69], [-0.01, 4.36, 9.25], [2.17, 6.55, 9.25], [-0.01, 6.55, 10.78], [2.18, 4.37, 11.79], [0.0, 6.55, 13.7], [2.18, 4.37, 14.75], [0.0, 4.37, 16.29], [2.18, 6.55, 16.29], [0.0, 6.55, 17.83], [2.18, 4.37, 18.88], [0.0, 6.55, 20.78], [2.18, 4.37, 21.8], [-0.0, 4.36, 23.33], [2.18, 6.55, 23.33], [-0.0, 6.55, 24.89], [-6.55, 8.72, 25.81], [-4.37, 2.19, 6.77], [2.17, 8.73, 7.69], [-0.01, 8.73, 9.25], [-2.19, 2.18, 9.25], [-0.01, 10.92, 10.78], [2.18, 8.73, 11.79], [-0.0, 10.91, 13.7], [2.18, 8.73, 14.75], [0.0, 8.73, 16.29], [-2.18, 2.18, 16.29], [-0.0, 10.91, 17.83], [2.18, 8.73, 18.88], [-0.0, 10.91, 20.78], [2.18, 8.73, 21.8], [-0.0, 8.73, 23.33], [-2.18, 2.18, 23.33], [-0.0, 10.91, 24.89], [2.18, 8.72, 25.81], [-7.39, 4.16, 38.03], [-0.84, 0.89, 37.1], [-7.94, 5.8, 35.1], [-4.66, 12.35, 34.13], [-0.84, 0.89, 32.2], [-7.39, 4.16, 31.25], [-3.02, 1.98, 28.44], [0.25, 8.53, 29.45], [-5.21, 8.53, 38.03], [1.34, 5.26, 37.1], [-5.75, 10.16, 35.1], [-6.84, 7.98, 34.13], [1.34, 5.25, 32.2], [-5.21, 8.53, 31.25], [-4.12, 5.25, 28.44], [-6.3, 6.34, 29.45], [-1.93, 9.62, 38.03], [-4.11, 10.71, 37.1], [-2.48, 11.25, 35.1], [-3.57, 9.07, 34.13], [-4.12, 10.71, 32.2], [-1.93, 9.62, 31.25], [2.43, 7.44, 28.44], [-1.93, 4.16, 29.45], [-3.02, 1.98, 38.03], [-5.2, 3.07, 37.1], [-3.57, 3.61, 35.1], [-0.3, 10.16, 34.13], [-5.21, 3.07, 32.2], [-3.03, 1.98, 31.25], [0.25, 3.07, 28.44], [-0.84, 0.89, 29.45], [-4.12, 5.25, 38.03], [-6.3, 6.35, 37.1], [-4.66, 6.89, 35.1], [-5.75, 4.71, 34.13], [-6.3, 6.34, 32.2], [-4.12, 5.25, 31.25], [-1.93, 9.62, 28.44], [1.34, 5.25, 29.45], [-0.84, 6.35, 38.03], [-3.02, 7.44, 37.1], [-1.39, 7.98, 35.1], [-2.48, 5.8, 34.13], [-3.03, 7.44, 32.2], [-0.84, 6.34, 31.25], [-5.21, 8.53, 28.44], [-4.12, 10.71, 29.45], [2.43, 7.44, 38.03], [0.25, 8.53, 37.1], [1.89, 9.07, 35.1], [0.79, 6.89, 34.13], [0.25, 8.53, 32.2], [2.43, 7.44, 31.25], [-0.84, 6.34, 28.44], [-3.02, 7.44, 29.45], [0.25, 3.07, 38.03], [-1.93, 4.17, 37.1], [-0.3, 4.71, 35.1], [-1.39, 2.53, 34.13], [-1.93, 4.16, 32.2], [0.25, 3.07, 31.25], [-7.39, 4.16, 28.44], [-5.21, 3.07, 29.45]], "relaxed_positions_A": [[-4.37, 6.55, 6.77], [-2.19, 4.37, 7.69], [-4.38, 4.36, 9.25], [-2.19, 6.55, 9.25], [-4.37, 6.55, 10.78], [-2.18, 4.37, 11.79], [-4.37, 6.55, 13.7], [-2.18, 4.37, 14.75], [-4.37, 4.37, 16.29], [-2.18, 6.55, 16.29], [-4.37, 6.55, 17.83], [-2.18, 4.37, 18.88], [-4.37, 6.55, 20.78], [-2.18, 4.36, 21.78], [-4.35, 4.36, 23.32], [-2.19, 6.54, 23.33], [-4.37, 6.54, 24.87], [-2.18, 4.35, 25.99], [-4.37, 10.92, 6.77], [-2.19, 8.73, 7.69], [-4.38, 8.73, 9.25], [-2.19, 10.91, 9.25], [-4.37, 10.92, 10.78], [-2.18, 8.73, 11.79], [-4.37, 10.91, 13.7], [-2.18, 8.73, 14.75], [-4.37, 8.73, 16.29], [-2.18, 10.91, 16.29], [-4.37, 10.91, 17.83], [-2.18, 8.73, 18.88], [-4.37, 10.91, 20.78], [-2.19, 8.73, 21.8], [-4.38, 8.74, 23.35], [-2.19, 10.91, 23.35], [-4.36, 10.91, 24.9], [-2.23, 8.63, 25.86], [-0.01, 2.19, 6.77], [-6.56, 4.37, 7.69], [4.35, 8.73, 9.25], [-6.56, 6.55, 9.25], [-0.01, 2.18, 10.78], [-6.55, 4.37, 11.79], [0.0, 2.18, 13.7], [-6.55, 4.37, 14.75], [0.0, 0.0, 16.29], [-6.55, 6.55, 16.29], [0.0, 2.18, 17.83], [-6.55, 4.37, 18.88], [0.0, 2.18, 20.78], [-6.55, 4.36, 21.8], [4.36, 8.73, 23.36], [-6.55, 6.55, 23.33], [-0.0, 2.19, 24.88], [-6.43, 4.38, 25.85], [-0.01, 6.55, 6.77], [2.17, 4.37, 7.69], [-0.01, 4.36, 9.25], [2.17, 6.55, 9.25], [-0.01, 6.55, 10.78], [2.18, 4.37, 11.79], [0.0, 6.55, 13.7], [2.18, 4.37, 14.75], [0.0, 4.37, 16.29], [2.18, 6.55, 16.29], [0.0, 6.55, 17.83], [2.18, 4.37, 18.88], [0.0, 6.55, 20.78], [2.18, 4.37, 21.8], [-0.01, 4.37, 23.34], [2.18, 6.55, 23.36], [-0.01, 6.55, 24.88], [-6.64, 8.74, 25.93], [-4.37, 2.19, 6.77], [2.17, 8.73, 7.69], [-0.01, 8.73, 9.25], [-2.19, 2.18, 9.25], [-0.01, 10.92, 10.78], [2.18, 8.73, 11.79], [0.0, 10.91, 13.7], [2.18, 8.73, 14.75], [0.0, 8.73, 16.29], [-2.18, 2.18, 16.29], [0.0, 10.91, 17.83], [2.18, 8.73, 18.88], [0.0, 10.91, 20.78], [2.18, 8.73, 21.81], [-0.0, 8.73, 23.34], [-2.18, 2.19, 23.33], [0.0, 10.92, 24.87], [2.17, 8.83, 25.92], [-7.39, 4.16, 38.09], [-0.84, 0.89, 37.16], [-7.93, 5.8, 35.16], [-4.66, 12.34, 34.19], [-0.84, 0.89, 32.26], [-7.39, 4.16, 31.32], [-3.02, 1.99, 28.48], [0.26, 8.52, 29.52], [-5.2, 8.53, 38.09], [1.35, 5.25, 37.16], [-5.75, 10.16, 35.16], [-6.84, 7.98, 34.19], [1.35, 5.25, 32.26], [-5.2, 8.52, 31.31], [-4.11, 5.26, 28.48], [-6.3, 6.35, 29.51], [-1.93, 9.62, 38.09], [-4.11, 10.71, 37.16], [-2.48, 11.25, 35.16], [-3.57, 9.07, 34.19], [-4.11, 10.71, 32.26], [-1.93, 9.62, 31.32], [2.43, 7.41, 28.51], [-1.93, 4.16, 29.52], [-3.02, 1.98, 38.09], [-5.2, 3.07, 37.16], [-3.57, 3.61, 35.16], [-0.29, 10.16, 34.19], [-5.21, 3.07, 32.26], [-3.02, 1.98, 31.3], [0.24, 3.07, 28.47], [-0.85, 0.9, 29.52], [-4.11, 5.25, 38.09], [-6.29, 6.35, 37.16], [-4.66, 6.89, 35.16], [-5.75, 4.71, 34.19], [-6.3, 6.34, 32.26], [-4.12, 5.26, 31.3], [-1.91, 9.63, 28.55], [1.33, 5.24, 29.52], [-0.84, 6.34, 38.09], [-3.02, 7.44, 37.16], [-1.38, 7.98, 35.16], [-2.48, 5.8, 34.19], [-3.02, 7.43, 32.26], [-0.84, 6.35, 31.31], [-5.19, 8.51, 28.51], [-4.12, 10.7, 29.5], [2.44, 7.43, 38.09], [0.26, 8.53, 37.16], [1.89, 9.07, 35.16], [0.8, 6.89, 34.19], [0.25, 8.53, 32.26], [2.44, 7.43, 31.31], [-0.83, 6.33, 28.47], [-3.01, 7.42, 29.52], [0.25, 3.07, 38.09], [-1.93, 4.16, 37.16], [-0.29, 4.7, 35.16], [-1.38, 2.52, 34.19], [-1.93, 4.16, 32.25], [0.25, 3.06, 31.3], [-7.41, 4.17, 28.55], [-5.19, 3.08, 29.51]], "largest_force_eV_per_A": 0.036}, "notes_on_the_results": {"warnings": ["The Fermi level has reached r²SCAN's own valence band, whose carriers hold it back, so the barriers are less sure. The edges are read just behind the relaxed atoms.", "The joined cell has rearranged, moving an atom of Nb in NbAs by 2.1 Å, and another search could end elsewhere.", "Alone, the slab of NbAs has rearranged, moving an atom of Nb by 2.1 Å, much as in the joined cell. Its bare levels are that slab's, and the work is measured against it.", "The new slab is one more start, and not a search of the face's reconstructions, and the second joined cell is one more placing. A lower joined cell would have a higher work, and could have another line-up and dipole. The comparison with measurements had each search's own bare slabs and joined cell, so it doesn't test a work that is found this way."]}, "run_times": ["structure search with the learned potential PET-MAD and D3 (154 atoms): 178 s on 16 vCPUs (Intel Xeon).", "r²SCAN+rVV10 potentials and edges of a bulk crystal in our DFT code (6 atoms): 4 s on 16 vCPUs (AMD EPYC).", "HSE06 band edges of a bulk crystal in our DFT code (6 atoms): 12 s on 16 vCPUs (AMD EPYC).", "r²SCAN+rVV10 relaxation of a slab in our DFT code, 3 runs (64 to 154 atoms): 36 to 640 s each on 16 vCPUs (AMD EPYC).", "r²SCAN+rVV10 single point of a slab in our DFT code, 3 runs (64 to 154 atoms): 81 to 497 s each on 16 vCPUs (AMD EPYC).", "r²SCAN+rVV10 single point of a slab in our DFT code, 2 runs (154 atoms): 407 to 467 s each on 16 vCPUs (Intel Xeon).", "r²SCAN+rVV10 single point of a slab in our DFT code, 3 runs (64 to 90 atoms): 89 to 130 s each on 8 vCPUs (AMD EPYC).", "potentials and band edges of a bulk crystal in our DFT code, in r²SCAN+rVV10 (6 atoms): 3 s on 16 vCPUs (AMD EPYC).", "r²SCAN+rVV10 relaxation of a slab in our DFT code (64 atoms): 118 s on 8 vCPUs (AMD EPYC).", "search of a film's placings with the learned potential PET-MAD and D3 (154 atoms): 30 s on 16 vCPUs (Intel Xeon).", "r²SCAN+rVV10 relaxation of a slab in our DFT code (154 atoms): 211 s on 16 vCPUs (AMD EPYC).", "HSE06 band edges of NaMgAs, at listed points and over the zone, in our DFT code (6 atoms): 10 s on 16 vCPUs (AMD EPYC)."]}